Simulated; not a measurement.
{"series": "Local modes of an interstitial atom in Hf₀.₅Zr₀.₅O₂ in hafnia's polar orthorhombic form, with Hf and Zr in alternate (001) planes", "what_changes": "the atom, with its charge", "about": "These values are gathered from the members' own records, and the series may have further members that aren't given here. A pair of members is compared in the methods that have both. The methods disagree on it if two put it in opposite orders, each by more than any stated margin, and it's otherwise too close to tell if one is within that margin. Signs are counted likewise. A percentage is null where the mean size is within the margin. Agreement between methods doesn't show that they're right.", "quantities": [{"quantity": "the harmonic wavenumber of the highest local vibrational mode of the defect's light atoms and their neighbours, in cm⁻¹", "methods_and_checks": [{"for": ["H_i(+1)", "H_i(-1)"], "about": "Plane-wave PAW DFT in VASP, by finite displacements, in cells of 64 to 224 sites. Each method relaxes the defect itself, on one fixed lattice. A mode counts as local only outside the host's phonon bands, so a defect with none may still vibrate faster than one whose mode lies in a gap between them. Another method's value is for the mode that is highest in r²SCAN, though it may not be that method's own highest. It's r²SCAN's value times their ratio, which may be from a smaller cell or fewer k-points. A small v is a vacancy. For modes of H, r²SCAN passed a check against 43 measured lines, mostly stretches, in Si, Ge, III–V and II–VI compounds and oxides. Taking the anharmonic fundamental where one is given, it was 3.3% off on average and 12% at worst, and its changes between defects in one host were 15% off, with the right sign in all 61 that were over 3%. Ten of those stretches have only a harmonic value, which was 5% too high on average. With the same anharmonic shifts, HSE06 was about 4% off (mostly too high), PBEsol 6% (mostly too low) and RPBE 3%."}, {"for": ["N_i(+1)", "N_i(+3)", "N_i(-1)", "N_i(0)", "O_i(-2)", "O_i(0)"], "about": "Plane-wave PAW DFT in VASP, by finite displacements, in cells of 64 to 224 sites. Each method relaxes the defect itself, on one fixed lattice. A mode counts as local only outside the host's phonon bands, so a defect with none may still vibrate faster than one whose mode lies in a gap between them. Another method's value is for the mode that is highest in r²SCAN, though it may not be that method's own highest. It's r²SCAN's value times their ratio, which may be from a smaller cell or fewer k-points. A small v is a vacancy. For modes of heavier atoms, r²SCAN passed a check against 45 measured lines in semiconductors, with none in an oxide. It found no mode for one. Its harmonic values of the rest were 2.0% off on average and 9% at worst, and its changes between defects in one host were 8% off, with the right sign in 269 of the 270 that were over 3%. HSE06 was about 2% off, and PBEsol and RPBE 3 to 4% too low."}], "members": [{"member": "H_i(+1)", "note": "In r²SCAN it lies 355% above the host's phonon bands. The light atom with the largest share is H (94%), which is nearest to O at 0.97 Å and Zr at 2.43 Å.", "r²SCAN": 3567.0, "HSE06": 3643.0, "PBEsol": 3357.0, "RPBE": 3474.0}, {"member": "H_i(-1)", "note": "In r²SCAN it lies 100% above the host's phonon bands. The light atom with the largest share is H (98%), which is nearest to Zr at 1.94 Å and Hf at 2.01 Å.", "r²SCAN": 1564.0, "HSE06": 1563.0, "PBEsol": 1503.0, "RPBE": 1553.0}, {"member": "N_i(+1)", "note": "In r²SCAN it lies 30% above the host's phonon bands. The light atom with the largest share is N (67%), which is nearest to O at 1.40 Å and O at 1.51 Å.", "r²SCAN": 1016.0, "HSE06": 1072.0, "PBEsol": 1003.0, "RPBE": 990.0}, {"member": "N_i(+3)", "note": "In r²SCAN it lies 30% above the host's phonon bands. The light atom with the largest share is N (76%), which is nearest to O at 1.42 Å and O at 1.42 Å.", "r²SCAN": 1019.0, "HSE06": 1081.0, "PBEsol": 1004.0, "RPBE": 986.0}, {"member": "N_i(-1)", "note": "In r²SCAN it lies 18% above the host's phonon bands. The light atom with the largest share is N (50%), which is nearest to O at 1.47 Å and Zr at 2.09 Å.", "r²SCAN": 921.0, "HSE06": 982.0, "PBEsol": 920.0, "RPBE": 905.0}, {"member": "N_i(0)", "note": "In r²SCAN it lies 45% above the host's phonon bands. The light atom with the largest share is N (57%), which is nearest to O at 1.35 Å and Hf at 2.11 Å.", "r²SCAN": 1140.0, "HSE06": 1223.0, "PBEsol": 1141.0, "RPBE": 1113.0}, {"member": "O_i(-2)", "note": "In r²SCAN it lies 3% above the host's phonon bands, but so near them that the longest longitudinal optical waves, which the cell lacks, may reach it. The light atom with the largest share is O (11%), which is nearest to Zr at 2.08 Å and Hf at 2.10 Å.", "r²SCAN": 806.0, "HSE06": 807.0, "PBEsol": 781.0, "RPBE": 795.0}, {"member": "O_i(0)", "note": "In r²SCAN it lies 21% above the host's phonon bands. The light atom with the largest share is O (54%), which is nearest to O at 1.45 Å and Hf at 2.09 Å. Its form may be metastable in r²SCAN.", "r²SCAN": 950.0, "HSE06": 1051.0, "PBEsol": 920.0, "RPBE": 908.0}], "agreement": {"margin": 10.0, "all methods": {"on_each_member's_sign": {"agree": 8, "disagree": 0}, "on_each_pair's_order": {"agree": 26, "disagree": 0, "too_close_to_tell": 2}}, "HSE06 against r²SCAN": {"on_each_member's_sign": {"agree": 8, "disagree": 0}, "on_each_pair's_order": {"agree": 27, "disagree": 0, "too_close_to_tell": 1}, "mean_difference": 54.9, "mean_absolute_difference_as_percent_of_the_mean_size": 4.0, "mean_absolute_difference_in_changes_between_members_as_percent_of_their_mean_size": 5.1}, "PBEsol against r²SCAN": {"on_each_member's_sign": {"agree": 8, "disagree": 0}, "on_each_pair's_order": {"agree": 26, "disagree": 0, "too_close_to_tell": 2}, "mean_difference": -44.2, "mean_absolute_difference_as_percent_of_the_mean_size": 3.2, "mean_absolute_difference_in_changes_between_members_as_percent_of_their_mean_size": 8.0}, "RPBE against r²SCAN": {"on_each_member's_sign": {"agree": 8, "disagree": 0}, "on_each_pair's_order": {"agree": 26, "disagree": 0, "too_close_to_tell": 2}, "mean_difference": -32.4, "mean_absolute_difference_as_percent_of_the_mean_size": 2.4, "mean_absolute_difference_in_changes_between_members_as_percent_of_their_mean_size": 3.4}}}]}